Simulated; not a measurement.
{"formula": "K3CaIr2O9", "space_group": "P6_3/mmc", "property": "orbital make-up of the electronic states", "method": {"name": "r²SCAN, with Löwdin's projections of the states", "program": "our DFT code", "known_error": "In our tests on 61 crystals, our DFT code and VASP agreed within 0.05 eV on a centre and 1 point on a share nine times in ten, but another choice of orbitals often changes a share by 10 to 60% of itself, and typically moves a centre by 0.1 eV, or by 0.3 for an early metal's d and 0.7 for a metal's p."}, "notes": ["Our DFT code projects the states on free atoms' orbitals, made orthogonal by Löwdin's method, and our own script averages over energy, so counts and shares are approximate.", "A shell's centre is the mean energy of the middle 80% of its filled states, over all its element's atoms, and its marks are the means around their 10% and 90% points. Its count includes its share of the bonds, so a formally empty shell has one too.", "What a shell has below the lowest energy that is counted, as in the 2s bands of N, O and F, is left out, so its count can be short.", "Energies are from the Fermi level, and states are counted down to −12 eV, or −17 for K 3p. A shell may have gaps between its marks, so its centre is a mean and needn't be a level. Weight in a distant band can pull a mark far out, and the centre too.", "Densities of states are of both spins, and are converged to about 5%, except beside narrow peaks and in dips. Those at the Fermi level are averaged over about 0.1 eV, so beside a steep edge they take in its tail.", "The empty d shell of K isn't projected on, though those of Ca, Sr and Ba are. So the other atoms' figures take in part of that weight, and can read up to about a fifth higher than they would beside one of those three.", "The rest of the states lies in shells that aren't named, such as most elements' outer s, or in no orbital, as between the atoms. Most metals' empty p shells aren't projected on, so their neighbours' counts and shares take in part of that weight.", "The empty d shell of Ca is projected on for the shares, and not for the counts.", "The d shell of Ca is wide enough to take in part of the neighbours' states, so its weight at the Fermi level can be too high.", "These states are calculated without spin–orbit coupling, which would split Ir 5d.", "The remaining notes are on the crystal's structure and ground state.", "The ground state's two gaps alone don't show whether spin–orbit coupling has inverted the bands.", "Without a U, r²SCAN can turn an insulating oxide or halide with moments into a metal.", "The magnetic orders were compared without spin–orbit coupling, which is strong on Ir, and can change which is lowest.", "r²SCAN can give a metal moments that are too large, or that the real one lacks, and can choose the wrong order."], "structure": {"cell": {"a": 5.967, "c": 14.483}, "sites": [["K", "2b", 0, 0, 0.25], ["K", "4f", "1/3", "2/3", 0.1073], ["Ca", "2a", 0, 0, 0], ["Ir", "4f", "1/3", "2/3", 0.6541], ["O", "6h", 0.5265, 0.053, 0.25], ["O", "12k", 0.1803, 0.3606, 0.5898]], "relaxed_in": "r²SCAN", "starting_structure": "a guess, made by putting other elements into another crystal's structure, and relaxing or resizing it with learned potentials"}, "values": {"filled_shells": {"K 3p": {"electrons_per_atom": 6.0, "centre_eV": -12.51, "lower_mark_eV": -12.6, "upper_mark_eV": -12.3}, "Ir 5d": {"electrons_per_atom": 5.9, "centre_eV": -5.58, "lower_mark_eV": -7.2, "upper_mark_eV": -0.7}, "O 2p": {"electrons_per_atom": 4.9, "centre_eV": -3.14, "lower_mark_eV": -6.4, "upper_mark_eV": -1.0}}, "states_at_the_fermi_level_per_eV_per_atom": 0.36, "mean_states_per_eV_per_atom_in_ranges_from_the_fermi_level": {"−1.5 to 0 eV": 0.46, "−0.3 to 0 eV": 0.36, "0 to 0.3 eV": 0.24, "0 to 1.5 eV": 0.32}, "shares_at_the_fermi_level_percent": {"O 2p": 58, "Ir 5d": 37, "Ca 3d": 2, "the rest": 4}, "states_at_the_fermi_level_per_eV_per_atom_of_its_element": {"Ca 3d": 0.087, "Ir 5d": 0.99, "O 2p": 0.35}}, "ground_state": {"method": "r²SCAN", "program": "our DFT code", "energy_above_hull_meV_per_atom": 0, "magnetic_order": "antiferromagnetic"}, "notes_on_the_results": {"notes": ["Within 1.5 eV of the Fermi level the density of states, per eV and atom and averaged over about 0.1 eV, is highest (0.90) at −1.30 eV. It stays above half of that from −2.93 to −1.12 eV, which reaches beyond those 1.5 eV. Within 1.5 eV of the Fermi level it is lowest (0.017) at the upper end of that range.", "The remaining notes are on the crystal's structure and ground state.", "The crystal's relaxation began in space group C2/c with 30 atoms in the primitive cell, and ended within 0.03 Å of the higher symmetry of space group P6_3/mmc."]}, "run_times": {"this_property": ["Our DFT code, r²SCAN single point with density of states, 2 runs (30 atoms, 147 k-points, 845-point k-mesh for the density of states, spin-polarised): 16 to 18 min each on 16 vCPUs (Intel Xeon).", "Of these, the runs added for the analysis of the shells (methods run: r²SCAN) used 4.2 vCPU-hours.", "Of these, the runs added for the analysis of the Fermi level (methods run: r²SCAN) used 4.8 vCPU-hours.", "A calculation may also rest on runs that weren't added for it."]}}